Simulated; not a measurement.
{"property": "how strain changes a point defect's energies", "host": "rock-salt MgO", "formula": "MgO", "defect": "Zr on a site of Mg", "symbol": "Zr_Mg", "method": "Plane-wave PAW DFT, in a supercell of 160 sites with one k-point away from Γ, Gaussian smearing of 0.01 eV and no symmetry, at 0 K and without vibrations, dispersion or spin–orbit coupling. Each charge starts from its own lowest site, structure and spin, which a search of many sites, rebonded shapes and random moves had found in r²SCAN and HSE06, without strain. HSE06 relaxed the atoms to 0.005 eV/Å without strain, and to 0.01 at each strain of the series. DD-r²SCAN and r²SCAN each moved the atoms again, without strain. Each method has its own lattice and elastic constants, and its cutoff's middle is 510 eV in HSE06, 570 eV in DD-r²SCAN and 570 eV in r²SCAN. DD-r²SCAN is a dielectric-dependent global hybrid on r²SCAN, whose 33.3% of exact exchange is the inverse of r²SCAN's optical permittivity. G₀W₀ gives only the slope of the host's gap, on r²SCAN's orbitals and lattice and among 6×6×6 k-points. Each relaxed cell was searched for lower electronic states, with an open shell's net spin held. A strained one starts from the unstrained structure and magnetic order, so another form may come lower under strain. Dipoles come from the stress less the perfect supercell's, averaged over the defect's own symmetry. Charged formation energies have Kumagai and Oba's correction, with r²SCAN's static permittivity and its slope in the strain. Their dipoles take the band edge's own slope, in place of the program's estimated offset.", "known_error": "Against measurements, and as a share of their mean size, HSE06 missed the volumes of 12 dopants in Si, Ge, GaAs and diamond by 20% on average, the pressure shifts of 16 levels in Si, Ge, GaAs and InP by 19%, and the traceless dipoles of 6 defects in Si and diamond by 26%, with every clear sign right. Most of those levels' shifts are largely the band's own. No other host was checked, and so no oxide or nitride.", "definitions": "Strain and stress are positive in tension. The conventional cell's a lies along x and its b in the plane of x and y, and tensors are listed as xx, yy, zz, yz, xz and xy. The elastic dipole is minus the formation energy's slope in the strain, with the atoms' chemical potentials fixed. The relaxation volume is that energy's slope in the pressure, where 1 Å³ is 6.24 meV/GPa. It's the crystal's change of volume at a fixed number of sites. An atom's listed neighbours are only its nearest, and may leave out bonds that are over about a tenth longer. A charged defect's values depend on where its electrons go, and have the Fermi level tied to the valence band's top unless they name the conduction band. Where a strain splits either edge, dipoles and slopes take its mean, while the series takes the highest valence state and the lowest conduction one. Under biaxial strain the crystal is a film on the named plane with a free face, and under uniaxial stress a bar along the named direction with free sides, both by linear elasticity. Slopes are for the printed orientation under each equivalent plane or direction. The series takes at each sign the one that lowers the energy most, as if the defect could turn. Each charge is oriented and turned by itself, so the difference of two charges' printed slopes needn't be a level's.", "notes": ["All the methods share a supercell and k-point that needn't have the host's symmetry. Where an unpaired electron has nearly equal orbitals to choose from, that can pick one or turn the dipole."], "host_crystal": {"space_group": "Fm-3m", "a_b_c_Å": {"HSE06": [4.202, 4.202, 4.202], "DD-r²SCAN": [4.166, 4.166, 4.166], "r²SCAN": [4.204, 4.204, 4.204]}, "volume_per_atom_Å3": {"HSE06": 9.27, "DD-r²SCAN": 9.04, "r²SCAN": 9.29}, "bulk_modulus_GPa": {"HSE06": 167, "DD-r²SCAN": 181, "r²SCAN": 167}, "elastic_constants_in_HSE06_GPa": {"C11": 306, "C12": 97, "C44": 155}, "band_gap_eV": {"HSE06": 6.55, "DD-r²SCAN": 8.94, "r²SCAN": 5.69}, "gap_under_pressure_meV_per_GPa": {"HSE06": 64.5, "DD-r²SCAN": 64.7, "r²SCAN": 61.2, "G₀W₀": 73.0}, "dipole_to_add_per_unit_charge_for_the_conduction_band_in_HSE06_eV": [10.8, 10.8, 10.8, 0.0, 0.0, 0.0]}, "states": [{"charge": 2, "net_spin_μB": 0, "structure_in_HSE06": {"point_group_within_0.1_Å": "m-3m", "in_words": "One Zr has 6 O at 2.08 Å, and lies on a site of Mg, which in the perfect crystal has 6 neighbours at a mean 2.10 Å.", "nearest_atoms_Å": ["Zr 0.00 0.00 0.00", "O -2.08 0.00 0.00", "O 0.00 2.08 0.00", "O 0.00 0.00 -2.08", "O 0.00 0.00 2.08", "O 0.00 -2.08 0.00", "O 2.08 0.00 0.00"]}, "Bader_charges_and_volumes_in_HSE06": "Zr +2.64 e and 9.4 Å³; the perfect host's Mg +1.74 e and 4.5 Å³; the perfect host's O -1.74 e and 14.1 Å³", "elastic_dipole_eV": {"HSE06": [10.6, 10.6, 10.6, 0.0, 0.0, 0.0], "DD-r²SCAN": [11.6, 11.6, 11.6, 0.0, 0.0, 0.0], "r²SCAN": [11.2, 11.2, 11.2, 0.0, 0.0, 0.0]}, "relaxation_volume_Å3": {"HSE06": 10.2, "DD-r²SCAN": 10.3, "r²SCAN": 10.8}, "relaxation_volume_with_the_Fermi_level_at_the_conduction_band_Å3": {"HSE06": 30.9, "DD-r²SCAN": 31.1, "r²SCAN": 30.4}, "slopes_of_the_formation_energy": {"meV_per_%_of_biaxial_strain": {"(0 0 1), (0 1 0), (1 0 0)": {"HSE06": -145, "DD-r²SCAN": -163, "r²SCAN": -155}}, "meV_per_%_of_strain_under_uniaxial_stress": {"[1 1 0], [1 -1 0], [1 0 -1], [0 1 1], [1 0 1], [0 1 -1]": {"HSE06": -69, "DD-r²SCAN": -76, "r²SCAN": -74}}}}, {"charge": 1, "net_spin_μB": 1, "structure_in_HSE06": {"point_group_within_0.04_Å": "4/mmm", "in_words": "One Zr has 6 O at 2.10 to 2.18 Å and 4 Mg at 3.02 Å, and lies on a site of Mg, which in the perfect crystal has 6 neighbours at a mean 2.10 Å. The largest moments, in μB, are 0.68 on Zr.", "nearest_atoms_Å": ["Zr 0.00 0.00 0.00", "O 0.00 2.10 0.00", "O 0.00 -2.10 0.00", "O -2.18 0.00 0.00", "O 0.00 0.00 -2.18", "O 0.00 0.00 2.18", "O 2.18 0.00 0.00", "Mg -2.14 0.00 2.14", "Mg -2.14 0.00 -2.14", "Mg 2.14 0.00 2.14", "Mg 2.14 0.00 -2.14"]}, "Bader_charges_and_volumes_in_HSE06": "Zr +2.10 e and 11.2 Å³", "elastic_dipole_eV": {"HSE06": [10.7, 7.7, 10.7, 0.0, 0.0, 0.0], "DD-r²SCAN": [11.9, 8.8, 11.9, 0.0, 0.0, 0.0], "r²SCAN": [11.2, 8.1, 11.2, 0.0, 0.0, 0.0]}, "relaxation_volume_Å3": {"HSE06": 9.3, "DD-r²SCAN": 9.6, "r²SCAN": 9.8}, "relaxation_volume_with_the_Fermi_level_at_the_conduction_band_Å3": {"HSE06": 19.6, "DD-r²SCAN": 20.0, "r²SCAN": 19.6}, "slopes_of_the_formation_energy": {"meV_per_%_of_biaxial_strain": {"(0 0 1), (1 0 0)": {"HSE06": -116, "DD-r²SCAN": -136, "r²SCAN": -124}, "(0 1 0)": {"HSE06": -164, "DD-r²SCAN": -185, "r²SCAN": -174}}, "meV_per_%_of_strain_under_uniaxial_stress": {"[1 1 0], [1 -1 0], [0 1 1], [0 1 -1]": {"HSE06": -55, "DD-r²SCAN": -64, "r²SCAN": -59}, "[1 0 -1], [1 0 1]": {"HSE06": -78, "DD-r²SCAN": -87, "r²SCAN": -83}}}}, {"charge": 0, "net_spin_μB": 2, "structure_in_HSE06": {"point_group_within_0.04_Å": "4/mmm", "in_words": "One Zr has 6 O at 2.21 to 2.28 Å and 12 Mg at 3.00 to 3.02 Å, and lies on a site of Mg, which in the perfect crystal has 6 neighbours at a mean 2.10 Å. The largest moments, in μB, are 1.29 on Zr.", "nearest_atoms_Å": ["Zr 0.00 0.00 0.00", "O 0.00 -2.21 0.00", "O 2.21 0.00 0.00", "O -2.21 0.00 0.00", "O 0.00 2.21 0.00", "O 0.00 0.00 -2.28", "O 0.00 0.00 2.28", "Mg -2.11 0.00 2.13", "Mg 0.00 2.11 2.13", "Mg 0.00 -2.11 -2.13", "Mg 2.11 0.00 -2.13", "Mg -2.11 0.00 -2.13", "Mg 0.00 2.11 -2.13", "Mg 0.00 -2.11 2.13", "Mg 2.11 0.00 2.13", "Mg -2.14 2.14 0.00", "Mg 2.14 2.14 0.00", "Mg -2.14 -2.14 0.00", "Mg 2.14 -2.14 0.00"]}, "Bader_charges_and_volumes_in_HSE06": "Zr +1.53 e and 13.3 Å³", "elastic_dipole_eV": {"HSE06": [9.8, 9.8, 12.7, 0.0, 0.0, 0.0], "DD-r²SCAN": [11.1, 11.1, 14.1, 0.0, 0.0, 0.0], "r²SCAN": [10.1, 10.1, 13.1, 0.0, 0.0, 0.0]}, "relaxation_volume_Å3": {"HSE06": 10.3, "DD-r²SCAN": 10.7, "r²SCAN": 10.7}, "slopes_of_the_formation_energy": {"meV_per_%_of_biaxial_strain": {"(0 0 1)": {"HSE06": -115, "DD-r²SCAN": -137, "r²SCAN": -122}, "(0 1 0), (1 0 0)": {"HSE06": -162, "DD-r²SCAN": -185, "r²SCAN": -170}}, "meV_per_%_of_strain_under_uniaxial_stress": {"[1 1 0], [1 -1 0]": {"HSE06": -55, "DD-r²SCAN": -64, "r²SCAN": -58}, "[1 0 -1], [0 1 1], [1 0 1], [0 1 -1]": {"HSE06": -77, "DD-r²SCAN": -87, "r²SCAN": -81}}}}], "levels": [{"transition": "(+2/+1)", "above_the_valence_band_eV": {"HSE06": 4.92, "DD-r²SCAN": 5.96, "r²SCAN": 4.18}, "growth_of_its_distance_from_the_valence_band_meV_per_GPa": {"HSE06": -6, "DD-r²SCAN": -4, "r²SCAN": -6}, "growth_of_its_distance_from_the_conduction_band_meV_per_GPa": {"HSE06": 70, "DD-r²SCAN": 69, "r²SCAN": 67}}, {"transition": "(+1/0)", "above_the_valence_band_eV": {"HSE06": 5.86, "DD-r²SCAN": 7.02, "r²SCAN": 5.08}, "growth_of_its_distance_from_the_valence_band_meV_per_GPa": {"HSE06": 6, "DD-r²SCAN": 7, "r²SCAN": 6}, "growth_of_its_distance_from_the_conduction_band_meV_per_GPa": {"HSE06": 58, "DD-r²SCAN": 58, "r²SCAN": 55}}], "agreement_of_the_methods": "Each of the defect's volumes and slopes has 3 methods. Of the 19 that aren't close to zero, they agree on every sign, and their range is a median 11% of the largest size. They agree on the order of the charges' volumes.", "series_in_HSE06": {"hydrostatic_pressure": {"volume_change_%": [-1.5, 0.0, 1.5], "pressure_GPa": [2.59, 0.0, -2.42], "band_gap_eV": [6.718, 6.554, 6.395], "charge_+2": {"change_in_formation_energy_meV": [162, 0, -155], "the_same_at_the_conduction_band_meV": [490, 0, -474], "mean_distance_from_Zr_to_its_6_nearest_O_Å": [2.073, 2.079, 2.085]}, "charge_+1": {"change_in_formation_energy_meV": [149, 0, -141], "the_same_at_the_conduction_band_meV": [312, 0, -301], "mean_distance_from_Zr_to_its_6_nearest_O_Å": [2.149, 2.156, 2.164]}, "charge_0": {"change_in_formation_energy_meV": [165, 0, -158], "mean_distance_from_Zr_to_its_6_nearest_O_Å": [2.221, 2.231, 2.24]}, "(+2/+1)_above_the_valence_band_eV": [4.91, 4.924, 4.938], "(+1/0)_above_the_valence_band_eV": [5.881, 5.865, 5.848]}, "biaxial_strain_on_(0 0 1)_unless_another_is_named": {"strain_%": [-2.0, -1.0, 0.0, 1.0, 2.0], "stress_GPa": [-7.76, -3.63, 0.0, 3.2, 6.02], "volume_change_per_unit_strain": 1.36, "band_gap_eV": [6.792, 6.671, 6.554, 6.392, 6.232], "rise_of_the_valence_top_beyond_its_mean_slope_meV": [51, 29, 0, 15, 28], "charge_+2": {"change_in_formation_energy_meV": [411, 206, 0, -110, -216], "the_same_at_the_conduction_band_meV": [886, 440, 0, -435, -860], "mean_distance_from_Zr_to_its_6_nearest_O_Å": [2.068, 2.073, 2.079, 2.084, 2.088]}, "charge_+1": {"plane": ["(0 0 1)", "(0 0 1)", null, "(0 1 0)", "(0 1 0)"], "change_in_formation_energy_meV": [319, 153, 0, -140, -268], "the_same_at_the_conduction_band_meV": [557, 270, 0, -303, -590], "mean_distance_from_Zr_to_its_6_nearest_O_Å": [2.143, 2.15, 2.156, 2.165, 2.173]}, "charge_0": {"plane": ["(0 0 1)", "(0 0 1)", null, "(0 1 0)", "(0 1 0)"], "change_in_formation_energy_meV": [273, 126, 0, -153, -286], "mean_distance_from_Zr_to_its_6_nearest_O_Å": [2.215, 2.223, 2.231, 2.24, 2.249]}, "(+2/+1)_above_the_valence_band_eV": [4.832, 4.871, 4.924, 4.894, 4.872], "(+1/0)_above_the_valence_band_eV": [5.819, 5.837, 5.865, 5.852, 5.846]}, "uniaxial_stress_along_[1 1 0]_unless_another_is_named": {"strain_%": [-1.0, 0.0, 1.0], "stress_GPa": [-3.36, 0.0, 3.15], "volume_change_per_unit_strain": 0.65, "band_gap_eV": [6.59, 6.554, 6.438], "rise_of_the_valence_top_beyond_its_mean_slope_meV": [33, 0, 45], "charge_+2": {"change_in_formation_energy_meV": [135, 0, 23], "the_same_at_the_conduction_band_meV": [206, 0, -210], "mean_distance_from_Zr_to_its_6_nearest_O_Å": [2.076, 2.079, 2.081]}, "charge_+1": {"direction": ["[1 1 0]", null, "[1 0 -1]"], "change_in_formation_energy_meV": [89, 0, -34], "the_same_at_the_conduction_band_meV": [125, 0, -150], "mean_distance_from_Zr_to_its_6_nearest_O_Å": [2.153, 2.156, 2.16]}, "charge_0": {"direction": ["[1 1 0]", null, "[1 0 -1]"], "change_in_formation_energy_meV": [57, 0, -82], "mean_distance_from_Zr_to_its_6_nearest_O_Å": [2.227, 2.231, 2.235]}, "(+2/+1)_above_the_valence_band_eV": [4.878, 4.924, 4.867], "(+1/0)_above_the_valence_band_eV": [5.832, 5.865, 5.816]}}, "run_times": ["HSE06 relaxation and search for lower states of the perfect supercell, in the DFT code (160 atoms): 27 s on one H100.", "HSE06 relaxation and search for lower states, in the DFT code, 3 runs (160 atoms): 1,430 to 1,742 s each on 16 vCPUs (AMD EPYC, Intel Xeon).", "HSE06 relaxations and searches for lower states under strain of the perfect supercell, in the DFT code (160 atoms): 40 s on one H100.", "HSE06 relaxations and searches for lower states under strain of the perfect supercell, in the DFT code, 4 runs (160 atoms): 38 to 82 s each on one H200.", "HSE06 relaxations and searches for lower states under strain, in the DFT code, 3 runs (160 atoms): 6,570 to 13,313 s each on 16 vCPUs (AMD EPYC, Intel Xeon).", "DD-r²SCAN relaxation and search for lower states of the perfect supercell, in the DFT code (160 atoms): 33 s on one H200.", "DD-r²SCAN relaxation and search for lower states, in the DFT code, 3 runs (160 atoms): 1,196 to 5,358 s each on 16 vCPUs (Intel Xeon).", "r²SCAN relaxation and search for lower states of the perfect supercell, in the DFT code (160 atoms): 104 s on 8 vCPUs (AMD EPYC).", "r²SCAN relaxation and search for lower states, in the DFT code, 3 runs (160 atoms): 195 to 1,193 s each on 8 vCPUs (AMD EPYC, Intel Xeon)."]}